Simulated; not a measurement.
{"series": "Diffusion of P along grain boundaries of Co (fcc)", "what_changes": "the boundary", "about": "These values are gathered from the members' own records, and the series may have further members that aren't given here. A pair of members is compared in the methods that have both. The methods disagree on it if two put it in opposite orders, each by more than any stated margin, and it's otherwise too close to tell if one is within that margin. Signs are counted likewise. A percentage is null where the mean size is within the margin. Agreement between methods doesn't show that they're right.", "quantities": [{"quantity": "activation energy in the easiest direction, in eV", "methods_and_checks": ["Each activation energy counts from the lowest state in its own cell, so a boundary that binds the mover can have a higher one than the crystal and still carry more. H, B, C, N and O were made to travel only as interstitials. This sort missed its lab check, of activation energies in metals. Differences between guests in one metal were off by 0.41 eV, or 148% of their measured size. Differences between metals' self-diffusion were off by 0.50 eV, or 54% of their measured size. Most guests' measurements are of the triple product, which includes segregation, and were compared with the route's top over the guest in the perfect crystal. The median of three of our higher-energy boundaries stood for a polycrystal. Each was taken in its easiest direction, though a real polycrystal needs the harder ones too."], "members": [{"member": "Σ3 (111)[1-10] symmetric tilt boundary"}, {"member": "Σ11 (113)[1-10] symmetric tilt boundary"}, {"member": "Σ3 (112)[1-10] symmetric tilt boundary"}, {"member": "Σ5 (310)[001] symmetric tilt boundary"}]}, {"quantity": "segregation energy of the lowest state, in eV (negative where it's bound)", "methods_and_checks": ["Each activation energy counts from the lowest state in its own cell, so a boundary that binds the mover can have a higher one than the crystal and still carry more. H, B, C, N and O were made to travel only as interstitials. This sort missed its lab check, of activation energies in metals. Differences between guests in one metal were off by 0.41 eV, or 148% of their measured size. Differences between metals' self-diffusion were off by 0.50 eV, or 54% of their measured size. Most guests' measurements are of the triple product, which includes segregation, and were compared with the route's top over the guest in the perfect crystal. The median of three of our higher-energy boundaries stood for a polycrystal. Each was taken in its easiest direction, though a real polycrystal needs the harder ones too."], "members": [{"member": "Σ3 (111)[1-10] symmetric tilt boundary"}, {"member": "Σ11 (113)[1-10] symmetric tilt boundary"}, {"member": "Σ3 (112)[1-10] symmetric tilt boundary"}, {"member": "Σ5 (310)[001] symmetric tilt boundary"}]}, {"quantity": "activation energy in the easiest direction less the perfect crystal's, in eV", "methods_and_checks": ["Each activation energy counts from the lowest state in its own cell, so a boundary that binds the mover can have a higher one than the crystal and still carry more. H, B, C, N and O were made to travel only as interstitials. This sort missed its lab check, of activation energies in metals. Differences between guests in one metal were off by 0.41 eV, or 148% of their measured size. Differences between metals' self-diffusion were off by 0.50 eV, or 54% of their measured size. Most guests' measurements are of the triple product, which includes segregation, and were compared with the route's top over the guest in the perfect crystal. The median of three of our higher-energy boundaries stood for a polycrystal. Each was taken in its easiest direction, though a real polycrystal needs the harder ones too."], "members": [{"member": "Σ3 (111)[1-10] symmetric tilt boundary"}, {"member": "Σ11 (113)[1-10] symmetric tilt boundary"}, {"member": "Σ3 (112)[1-10] symmetric tilt boundary"}, {"member": "Σ5 (310)[001] symmetric tilt boundary"}]}, {"quantity": "activation energy of that mover's dilute flux in the easiest direction less the perfect crystal's, in eV (with the segregation energy counted)", "methods_and_checks": ["Each activation energy counts from the lowest state in its own cell, so a boundary that binds the mover can have a higher one than the crystal and still carry more. H, B, C, N and O were made to travel only as interstitials. This sort missed its lab check, of activation energies in metals. Differences between guests in one metal were off by 0.41 eV, or 148% of their measured size. Differences between metals' self-diffusion were off by 0.50 eV, or 54% of their measured size. Most guests' measurements are of the triple product, which includes segregation, and were compared with the route's top over the guest in the perfect crystal. The median of three of our higher-energy boundaries stood for a polycrystal. Each was taken in its easiest direction, though a real polycrystal needs the harder ones too."], "members": [{"member": "Σ3 (111)[1-10] symmetric tilt boundary"}, {"member": "Σ11 (113)[1-10] symmetric tilt boundary"}, {"member": "Σ3 (112)[1-10] symmetric tilt boundary"}, {"member": "Σ5 (310)[001] symmetric tilt boundary"}]}]}